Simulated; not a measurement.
{"formula": "LaAgAl3", "space_group": "I-4m2", "property": "plasma frequency and Fermi velocity", "method": {"name": "r²SCAN", "program": "The DFT code and BoltzTraP2 26.3.1", "known_error": "In our tests on 28 metals, its plasma frequencies missed the measured ones by 13% in the median and were mostly too high, most of all in the magnets Fe and FeSn, at 1.7 and 2.6 times the measured."}, "notes": ["BoltzTraP2 interpolated the bands from 444 irreducible k-points. The sums over the Fermi surface are at 300 K, without spin–orbit coupling. The plasma frequency is Drude's, unscreened. All electrons are taken to have one mean free path λ, which isn't calculated. Correlations that make electrons heavier are left out."], "values": {"plasma_frequency_eV": 4.04, "rms_fermi_velocity_1e5_m_per_s": 6.74, "resistivity_times_mean_free_path_1e-16_ohm_m2": 21.7, "lowest_plasma_frequency_eV": 3.32, "highest_plasma_frequency_eV": 4.35, "resistivity_times_mean_free_path_along_best_axis_1e-16_ohm_m2": 20.3, "resistivity_times_mean_free_path_along_worst_axis_1e-16_ohm_m2": 25.1}, "structure": {"cell": {"a": 4.349, "c": 11.179}, "sites": [["La", "2a", 0, 0, 0], ["Ag", "2c", 0, 0.5, 0.25], ["Al", "2d", 0, 0.5, 0.75], ["Al", "4e", 0, 0, 0.3847]], "relaxed_in": "r²SCAN", "starting_structure": "a guess, made by putting other elements into another crystal's structure, and relaxing or resizing it with learned potentials"}, "ground_state": {"method": "r²SCAN", "program": "dft", "energy_above_hull_meV_per_atom": 22, "magnetic_order": "none"}, "notes_on_the_results": {"notes": ["The plasma frequency is 4.35 eV in the ab plane and 3.32 along c, with a root mean square of 4.04. On their own k-mesh, these sums have 0.29 states per eV and atom at the Fermi level.", "The resistivity times λ is 20.3 × 10⁻¹⁶ Ω m² in the ab plane and 25.1 along c, with a harmonic mean of 21.7.", "The remaining notes are on the crystal's structure and ground state.", "The crystal lies 22 meV per atom above another structure of this formula, one built by analogy with a form of PrAgAl₃, in space group I4mm."]}, "run_times": {"this_property": ["r²SCAN single point with band energies, 4 runs (5 atoms, 400 k-points): from 12 s (bands at 89 k-points) to 25 s (bands at 320 k-points) on 4 vCPUs (Intel Xeon), summing to 79 s.", "r²SCAN single point with band energies (5 atoms, 400 k-points, bands at 444 k-points): 13 s on 16 vCPUs (Intel Xeon).", "BoltzTraP2, band interpolation and Boltzmann transport, 3 runs (5 atoms, 3 bands): from 6 s (444 irreducible k-points) to 7 s (180 irreducible k-points) on 4 vCPUs (AMD EPYC), summing to 20 s.", "Together these used 10 vCPU-minutes."]}}